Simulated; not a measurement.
{"series": "Adsorption of HfCl4 on layered materials", "what_changes": "the material", "about": "These values are gathered from the members' own records, and the series may have further members that aren't given here. A pair of members is compared in the methods that have both. The methods disagree on it if two put it in opposite orders, each by more than any stated margin, and it's otherwise too close to tell if one is within that margin. Signs are counted likewise. A percentage is null where the mean size is within the margin. Agreement between methods doesn't show that they're right.", "quantities": [{"quantity": "adsorption energy, in eV", "methods_and_checks": ["Plane-wave PAW DFT, with one adsorbate in a periodic slab's cell. A learned potential proposed the poses, r²SCAN+rVV10 relaxed the best, and the other functionals took its lowest structure, which they relaxed again on metals and left as it was elsewhere, so another form may be lower in them. Each value is for the lowest structure found in which the adsorbate stays whole, counted from the clean slab and the free adsorbate, and is negative for binding. A member that reacted in every start, or in effect in its lowest structure, is missing. Reactions weren't searched for and no barrier was calculated, so a member with no remark on a lower product may be only metastable too. Members can also differ in their cell, as each one's coverage shows, and unlike surfaces in their slab's thickness and in how fully they're ended."], "members": [{"member": "a free sheet of graphene", "note": "0.8 per nm²; no bond to the surface; its class is unchecked against measurements", "r²SCAN+rVV10": -0.43, "rev-vdW-DF2": -0.4, "RPBE-D3": -0.42}, {"member": "graphite(0001)", "note": "0.8 per nm²; no bond to the surface; its class is unchecked against measurements", "r²SCAN+rVV10": -0.48, "rev-vdW-DF2": -0.44, "RPBE-D3": -0.45}, {"member": "a free monolayer of h-BN", "note": "0.7 per nm²; no bond to the surface; its class is unchecked against measurements", "r²SCAN+rVV10": -0.41, "rev-vdW-DF2": -0.38, "RPBE-D3": -0.39, "HSE06-D3": -0.52, "ωB97M-V": -0.48}, {"member": "a free monolayer of MoS₂", "note": "0.7 per nm²; no bond to the surface; its class is unchecked against measurements", "r²SCAN+rVV10": -0.44, "rev-vdW-DF2": -0.42, "RPBE-D3": -0.49, "HSE06-D3": -0.76, "ωB97M-V": -0.54}, {"member": "a free monolayer of MoSe₂", "note": "0.7 per nm²; no bond to the surface; its class is unchecked against measurements", "r²SCAN+rVV10": -0.45, "rev-vdW-DF2": -0.41, "RPBE-D3": -0.52, "HSE06-D3": -0.8, "ωB97M-V": -0.56}, {"member": "a free monolayer of WS₂", "note": "0.7 per nm²; no bond to the surface; its class is unchecked against measurements", "r²SCAN+rVV10": -0.44, "rev-vdW-DF2": -0.41, "RPBE-D3": -0.52, "HSE06-D3": -0.79, "ωB97M-V": -0.54}, {"member": "a free monolayer of WSe₂", "note": "0.7 per nm²; no bond to the surface; its class is unchecked against measurements", "r²SCAN+rVV10": -0.45, "rev-vdW-DF2": -0.41, "RPBE-D3": -0.54, "HSE06-D3": -0.83, "ωB97M-V": -0.56}], "agreement": {"margin": 0.05, "all methods": {"on_each_member's_sign": {"agree": 7, "disagree": 0}, "on_each_pair's_order": {"agree": 1, "disagree": 0, "too_close_to_tell": 20}}, "rev-vdW-DF2 against r²SCAN+rVV10": {"on_each_member's_sign": {"agree": 7, "disagree": 0}, "on_each_pair's_order": {"agree": 1, "disagree": 0, "too_close_to_tell": 20}, "mean_difference": 0.0329, "mean_absolute_difference_as_percent_of_the_mean_size": 7.4, "mean_absolute_difference_in_changes_between_members_as_percent_of_their_mean_size": null}, "RPBE-D3 against r²SCAN+rVV10": {"on_each_member's_sign": {"agree": 7, "disagree": 0}, "on_each_pair's_order": {"agree": 1, "disagree": 0, "too_close_to_tell": 20}, "mean_difference": -0.0329, "mean_absolute_difference_as_percent_of_the_mean_size": 11.3, "mean_absolute_difference_in_changes_between_members_as_percent_of_their_mean_size": null}, "HSE06-D3 against r²SCAN+rVV10": {"on_each_member's_sign": {"agree": 5, "disagree": 0}, "on_each_pair's_order": {"agree": 0, "disagree": 0, "too_close_to_tell": 10}, "mean_difference": -0.302, "mean_absolute_difference_as_percent_of_the_mean_size": 68.9, "mean_absolute_difference_in_changes_between_members_as_percent_of_their_mean_size": null}, "ωB97M-V against r²SCAN+rVV10": {"on_each_member's_sign": {"agree": 5, "disagree": 0}, "on_each_pair's_order": {"agree": 0, "disagree": 0, "too_close_to_tell": 10}, "mean_difference": -0.098, "mean_absolute_difference_as_percent_of_the_mean_size": 22.4, "mean_absolute_difference_in_changes_between_members_as_percent_of_their_mean_size": null}}}]}